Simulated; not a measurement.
{"title": "Electromigration barriers: the Au vacancy in AuAl", "crystal": {"formula": "AuAl", "structure": "space group P2_1/m", "space group": "P2_1/m (11)", "r²SCAN conventional cell's edges in Å, and its angles": [6.331, 3.42, 6.349, 90.0, 92.222, 90.0]}, "method": "Plane-wave PAW DFT in our DFT code, in a periodic cell of 96 sites, at the perfect crystal's lattice at 0 K, with no spin–orbit coupling or zero-point energy. The learned potential PET-MAD proposed the starting structures, and gives none of the values. Structures and vibrations are r²SCAN's, without spin, with 0.25 eV of Gaussian smearing and k-points about 0.25 Å⁻¹ apart. Energies are single points on an interpolated mesh that is three times as fine, extrapolated from 0.15 eV of smearing to none, each with a search for lower electronic and magnetic states at 0.34 Å⁻¹. PBEsol and RPBE take those structures, scaled to their own volumes of the crystal. The smooth cutoff's middle is 420 eV in r²SCAN and 360 eV in the others. Each energy is corrected to zero pressure, by r²SCAN's stress and bulk modulus. The vibrations of form 2 were run separately, in 6 minutes on an H100, and aren't among its listed runs.", "lab_check": "This method missed its lab check. The main method differed from the measured values of 12 energies of vacancies' formation and migration by 12% on average; 5 elements' activation energies of self-diffusion by 3% on average; 5 elements' diffusion coefficients at high temperatures by a factor of 6.9 on average (all too low); 7 tracers' activation energies in compounds by 27% on average (5 too high); and 4 tracers' diffusion coefficients in compounds by a factor of 110 on average (all too low). Those are in Al, Co, Cu, Mo, MoSi2, Ni2Si, Ni3Al, NiAl, TiAl and W, and we found no firm value for Ru, Rh or Ir. Only the compounds' tracers were outside our limits. Compounds were taken as exactly stoichiometric, though a slight excess of one element can move their energies by more than these misses.", "our_tests": "In r²SCAN, in five or six crystals of high symmetry, cells of over twice the size moved 24 single defects' formation energies by 2% on average (0.13 eV at most), and 10 vacancies' barriers by 2% (0.08 eV). One of those cells' 9 searches for an interstitial missed its lowest form, by 0.2 eV. Denser k-points moved such energies by under 1% on average, and prefactors by up to threefold. A second search, on another potential, repeated 20 of 20 defects' barriers, and VASP's single points differed on 13 by under 1% on average (0.04 eV at most). A search can still miss a lower form or route. ", "about": "As this defect travels it carries 1 Au atom the other way. A migration barrier is the highest saddle of the lowest route found on which the defect advances without end, over the lowest form that has the same atoms, which needn't lie on that route. How much it carries depends on its number too, so the activation energy adds its formation energy, with atoms taken from or given to the bulk. That is an effective energy at 300 °C, with the chemical potentials that the bulk's single defects set at the exact composition. Rates are from classical harmonic transition-state theory, with the forms in equilibrium with each other, and are poor for barriers under about 0.15 eV. All methods use r²SCAN's vibrations of all the free atoms, in which any mode under 0.7 THz counts as that, but for a saddle's unstable one. Diffusion is that of a walk on the listed hops. A hop with no prefactor of its own takes that of r²SCAN's limiting one, and a form with no vibrations of its own takes the entropy of r²SCAN's lowest. The walk's count of parallel paths can be threefold off. The temperatures stand for a working chip, an accelerated test and the hottest step in making its wiring, at zero pressure. The current's force isn't calculated here. Lengths are in Å, volumes in Å³, charges in e and moments in μB. Bader charges are rough, and are left out where the program found their basins unstable.", "search": {"about": "The potential tried hops of near atoms of either element into an empty site, and of two in a chain where one alone fell back. The defect had to stay within about 5 Å across, with at most three further misplaced atoms or empty sites. It sought no saddle over 7 eV. r²SCAN screened the likely hops by single points, and refined the lowest routes by climbing-image elastic bands.", "on the potential": {"forms": 194, "elastic bands": 776}, "in r²SCAN": {"single points": 54, "relaxations": 2, "elastic bands": 3}}, "effective formation energy of its lowest form, eV": {"r²SCAN": 0.75, "PBEsol": 0.91, "RPBE": 0.65, "spread": "0.25 eV, or 33% of their mean size"}, "supercell": [[12.6613, 0.0, 0.0009], [0.4934, 0.0, -12.6877], [6.084, 10.2602, 6.3443]], "perfect crystal, in r²SCAN": {"Al": {"mean Bader charge": 1.92, "mean Bader volume": 7.05}, "Au": {"mean Bader charge": -1.92, "mean Bader volume": 27.25}}, "forms, with energies over each method's lowest": [{"form": 1, "energy, eV": {"r²SCAN": 0.0, "PBEsol": 0.0, "RPBE": 0.0}, "in r²SCAN": {"parts": [{"part": "Au vacancy", "site's multiplicity and symmetry": "2, m", "neighbours": {"Al": "2 at 2.33, 1 at 2.57, 1 at 2.65, 2 at 2.74", "Au": "2 at 2.85, 1 at 3.08"}, "neighbours in the perfect cell": {"Al": "2 at 2.59, 1 at 2.63, 1 at 2.67, 2 at 2.74", "Au": "2 at 2.93, 1 at 3.09"}, "neighbours' mean Bader charges": {"Al": 1.72, "Au": -2.14}}], "structure": {"elements, in order": "Al48Au47", "positions": [[5.8904, 2.5651, -1.1487], [13.376, 0.8277, -5.1762], [3.7012, 2.5651, -4.2814], [2.8005, 1.1045, -2.1162], [6.117, 2.5649, -7.4822], [13.5964, 0.8634, -11.5332], [3.9229, 2.5649, -10.6426], [3.1449, 0.8585, -8.377], [12.2852, 2.5652, -1.2112], [7.0246, 0.8557, -5.21], [9.9955, 2.565, -4.3094], [9.2383, 0.8587, -2.0472], [12.4681, 2.5653, -7.4507], [7.2545, 0.8529, -11.5551], [10.2509, 2.565, -10.6278], [9.4728, 0.8442, -8.3868], [12.1951, 5.9492, -1.1413], [7.0247, 4.2743, -5.21], [10.0346, 5.9686, -4.2963], [9.2379, 4.2715, -2.0469], [12.4608, 5.9916, -7.4846], [6.7611, 4.277, 1.1325], [9.7586, 5.9882, 2.0502], [9.4728, 4.2857, -8.3869], [12.2115, 9.3972, -1.1305], [7.0292, 7.7143, -5.2097], [10.0142, 9.4114, -4.3159], [9.2659, 7.6892, -2.056], [11.9626, 9.4007, 5.2093], [6.7877, 7.7065, 1.1435], [9.7138, 9.4435, 2.057], [8.9454, 7.7446, 4.2919], [5.8785, 5.9895, -1.135], [13.376, 4.3023, -5.176], [16.2911, 5.9467, -4.2865], [2.8008, 4.0259, -2.1163], [6.1274, 5.993, -7.4749], [13.103, 4.2671, 1.1545], [16.098, 5.9786, 2.0285], [3.145, 4.2713, -8.377], [5.8835, 9.3985, -1.1413], [13.3652, 7.6839, -5.2002], [16.336, 9.402, -4.2933], [15.5229, 7.6454, -2.0516], [5.6178, 9.4411, 5.202], [13.1132, 7.6757, 1.1349], [16.1189, 9.4218, 2.048], [15.3496, 7.701, 4.2882], [1.9415, 2.5653, -0.1296], [4.608, 0.8486, -6.2226], [5.296, 0.8249, -3.1858], [2.1843, 2.5651, -6.338], [4.3476, 0.8652, 0.0668], [14.2137, 2.565, -9.4525], [5.5134, 0.8489, -9.5404], [8.2856, 2.5649, -0.1153], [10.9488, 0.8492, -6.2226], [7.6397, 2.5649, -3.1557], [11.6274, 0.9415, -3.1912], [8.5383, 2.565, -6.4754], [10.7009, 0.8935, 0.1203], [7.8842, 2.5648, -9.4952], [11.8422, 0.8497, -9.5242], [8.2936, 5.9742, -0.1197], [10.9486, 4.2811, -6.2226], [7.6605, 6.0036, -3.1545], [11.6269, 4.1889, -3.1911], [8.5419, 5.9881, -6.4534], [10.7007, 4.2368, 0.1203], [7.3909, 5.9989, 3.1971], [11.8423, 4.2802, -9.5242], [8.3028, 9.3775, -0.1471], [10.9355, 7.6973, -6.2374], [7.6412, 9.3925, -3.1536], [11.6233, 7.6837, -3.1989], [8.5372, 9.4301, -6.4698], [10.6988, 7.6885, 0.1282], [7.3895, 9.5552, 3.2289], [11.3282, 7.7279, 3.1504], [14.6213, 5.9602, -0.1256], [4.608, 4.2813, -6.2226], [13.9668, 5.8347, -3.1145], [5.2963, 4.3051, -3.186], [14.8802, 6.0126, -6.4906], [4.3477, 4.2648, 0.0669], [13.7251, 5.9974, 3.191], [5.5134, 4.2809, -9.5405], [14.626, 9.402, -0.1088], [17.2762, 7.7018, -6.2154], [13.9683, 9.3911, -3.1462], [5.2443, 7.6623, -3.194], [14.8712, 9.4162, -6.4633], [17.0195, 7.6929, 0.107], [13.7445, 9.3869, 3.1897], [5.0457, 7.7063, 3.1446]]}}}, {"form": 2, "energy, eV": {"r²SCAN": 0.11, "PBEsol": 0.08, "RPBE": 0.1}, "in r²SCAN": {"parts": [{"part": "Au vacancy", "site's multiplicity and symmetry": "2, m"}], "its vibrations' entropy over form 1's, with thermal expansion, in k": 0.5, "its share of these defects at 300 °C": 0.15}}], "hops, with energies likewise": [{"hop": 1, "from form": 1, "to form": 1, "moves": ["Au goes 2.78 Å along about ⟨110⟩, from Au's site to Au's site"], "saddle, eV": {"r²SCAN": 0.87, "PBEsol": 0.83, "RPBE": 0.7}, "r²SCAN Vineyard prefactor from form 1, THz": 9.1}, {"hop": 2, "from form": 2, "to form": 2, "moves": ["Au goes 2.84 Å, from Au's site to Au's site"], "saddle, eV": {"r²SCAN": 1.14, "PBEsol": 1.05, "RPBE": 0.93}}, {"hop": 3, "from form": 1, "to form": 2, "moves": ["Au goes 3.01 Å, from Au's site to Au's site"], "saddle, eV": {"r²SCAN": 1.33, "PBEsol": 1.32, "RPBE": 1.08}, "r²SCAN Vineyard prefactor from form 1, THz": 16.0}], "directions": {"across (100)": {"note": "In r²SCAN the lowest routes run no nearer than 44° to this direction, and count by their component. To go straight that way takes a higher hop.", "the hops in one period of r²SCAN's route, each in some orientation and sense": [3, 2, 3, 1], "limiting hop": {"r²SCAN": 3, "PBEsol": 3, "RPBE": 3}, "migration barrier, eV": {"r²SCAN": 1.33, "PBEsol": 1.32, "RPBE": 1.08, "spread": "0.25 eV, or 20% of their mean size"}, "activation energy, with its formation, eV": {"r²SCAN": 2.08, "PBEsol": 2.23, "RPBE": 1.73, "spread": "0.50 eV, or 25% of their mean size"}, "r²SCAN migration volume": 5.1, "rates": {"r²SCAN unstable mode, i THz": 1.6, "r²SCAN Vineyard prefactor from form 1, in the fixed cell, THz": 16.0, "prefactor with thermal expansion, as used, THz": 110.0, "log10 of the passages over one such saddle each way, per second, over the number of defects in the lowest form": {"100 °C": {"r²SCAN": -3.9, "PBEsol": -3.9, "RPBE": -0.5, "spread": 3.4}, "300 °C": {"r²SCAN": 2.4, "PBEsol": 2.4, "RPBE": 4.5, "spread": 2.1}, "400 °C": {"r²SCAN": 4.1, "PBEsol": 4.1, "RPBE": 6.0, "spread": 1.9}}}, "log10 of the defect's own diffusion coefficient at 300 °C, in cm²/s": {"r²SCAN": -12.7, "PBEsol": -12.7, "RPBE": -10.6}, "limiting saddle, in r²SCAN": {"moving atoms": [{"element": "Au", "off the straight line": 0.32, "neighbours": {"Al": "3 at 2.47, 2 at 2.92"}, "Bader charge": -1.85, "Bader volume": 31.0}], "structure": {"elements, in order": "Al48Au47", "positions": [[5.876, 2.565, -1.1148], [13.3797, 0.8221, -5.2226], [3.6754, 2.5651, -4.2128], [3.0212, 0.8278, -1.9747], [6.1488, 2.565, -7.4658], [13.6103, 1.0993, -11.8021], [3.9061, 2.5651, -10.7175], [3.1128, 0.915, -8.3788], [11.5303, 2.565, -1.2362], [7.044, 0.8546, -5.2214], [10.016, 2.565, -4.2812], [9.2476, 0.8326, -2.0371], [12.5256, 2.565, -7.556], [7.3326, 0.8404, -11.5139], [10.2554, 2.565, -10.6426], [9.5007, 0.8484, -8.3901], [12.2496, 5.9516, -1.1557], [7.044, 4.2754, -5.2213], [10.0, 5.9895, -4.3237], [9.2476, 4.2974, -2.0371], [12.4669, 5.962, -7.5074], [6.8391, 4.2897, 1.1738], [9.72, 6.0479, 2.1064], [9.5005, 4.2816, -8.3901], [12.2004, 9.3962, -1.1245], [7.0447, 7.7115, -5.199], [10.0344, 9.4346, -4.2642], [9.2486, 7.7068, -2.0664], [11.9595, 9.414, 5.2208], [6.7669, 7.7185, 1.1408], [9.7648, 9.4154, 2.0296], [8.9519, 7.7639, 4.3229], [5.8755, 5.9763, -1.1236], [13.3798, 4.3079, -5.2226], [16.342, 5.9749, -4.3138], [3.0209, 4.3019, -1.9747], [6.1164, 5.994, -7.4689], [13.1169, 4.0315, 0.8861], [16.1184, 5.9556, 2.0801], [3.1128, 4.215, -8.3788], [5.8897, 9.4283, -1.164], [13.3443, 7.6718, -5.2025], [16.2975, 9.3423, -4.237], [15.5293, 7.6264, -2.0206], [5.6722, 9.4386, 5.1877], [13.1287, 7.6789, 1.1455], [16.0838, 9.4008, 2.0205], [15.3324, 7.6834, 4.2778], [1.3244, 2.5647, -1.4896], [4.6163, 0.8725, -6.2324], [5.3066, 0.837, -3.212], [2.207, 2.565, -6.3131], [4.3979, 0.8785, 0.2102], [14.2239, 2.565, -9.7029], [5.5233, 0.8877, -9.5019], [8.3152, 2.5651, -0.1281], [10.965, 0.8928, -6.2405], [7.654, 2.565, -3.1427], [11.6284, 0.843, -3.2591], [8.5554, 2.565, -6.4639], [10.6152, 0.6865, 0.2134], [7.9077, 2.565, -9.4747], [11.8648, 0.8412, -9.5789], [8.2645, 6.0451, -0.1223], [10.965, 4.2372, -6.2405], [7.6538, 5.9869, -3.145], [11.6285, 4.2869, -3.259], [8.5471, 5.9964, -6.4674], [10.6152, 4.4436, 0.2134], [7.3876, 6.0066, 3.2339], [11.8647, 4.2888, -9.5788], [8.3152, 9.3789, -0.1464], [10.9327, 7.6913, -6.2307], [7.6572, 9.4115, -3.1811], [11.6146, 7.6734, -3.2001], [8.5463, 9.511, -6.3869], [10.7265, 7.6642, 0.1166], [7.4162, 9.5082, 3.1743], [11.3551, 7.7124, 3.1681], [14.6304, 5.8795, -0.0427], [4.6163, 4.2576, -6.2324], [13.9935, 5.882, -3.169], [5.3066, 4.2931, -3.2119], [14.8925, 6.0114, -6.4899], [4.3978, 4.2515, 0.2102], [13.7411, 5.9786, 3.1632], [5.5234, 4.2424, -9.5019], [14.631, 9.3937, -0.1232], [17.3038, 7.726, -6.2269], [13.965, 9.3837, -3.1095], [5.2712, 7.6778, -3.1763], [14.8419, 9.3451, -6.4657], [17.0167, 7.699, 0.1136], [13.7377, 9.4033, 3.1993], [5.0372, 7.7169, 3.1432]]}}}, "along b": {"the hops in one period of r²SCAN's route, each in some orientation and sense": [1, 1], "limiting hop": {"r²SCAN": 1, "PBEsol": 1, "RPBE": 1}, "migration barrier, eV": {"r²SCAN": 0.87, "PBEsol": 0.83, "RPBE": 0.7, "spread": "0.17 eV, or 21% of their mean size"}, "activation energy, with its formation, eV": {"r²SCAN": 1.62, "PBEsol": 1.74, "RPBE": 1.35, "spread": "0.38 eV, or 24% of their mean size"}, "r²SCAN migration volume": 2.0, "rates": {"r²SCAN unstable mode, i THz": 1.5, "r²SCAN Vineyard prefactor from form 1, in the fixed cell, THz": 9.1, "prefactor with thermal expansion, as used, THz": 19.0, "log10 of the passages over one such saddle each way, per second, over the number of defects in the lowest form": {"100 °C": {"r²SCAN": 1.5, "PBEsol": 2.0, "RPBE": 3.8, "spread": 2.3}, "300 °C": {"r²SCAN": 5.6, "PBEsol": 6.0, "RPBE": 7.1, "spread": 1.5}, "400 °C": {"r²SCAN": 6.8, "PBEsol": 7.0, "RPBE": 8.0, "spread": 1.2}}}, "log10 of the defect's own diffusion coefficient at 300 °C, in cm²/s": {"r²SCAN": -10.0, "PBEsol": -9.7, "RPBE": -8.5}, "limiting saddle, in r²SCAN": {"moving atoms": [{"element": "Au", "off the straight line": 0.0, "neighbours": {"Al": "2 at 2.51, 2 at 2.82", "Au": "2 at 2.78"}, "Bader charge": -1.31, "Bader volume": 27.1}], "structure": {"elements, in order": "Al48Au47", "positions": [[5.913, 2.5861, -1.1756], [13.4117, 0.7366, -5.4012], [3.6997, 2.6044, -4.2932], [2.6759, 1.1403, -2.1268], [6.1627, 2.5532, -7.4725], [13.5837, 0.8316, -11.5469], [3.9682, 2.5621, -10.6364], [3.1659, 0.8527, -8.3856], [12.1575, 2.6831, -0.9407], [6.995, 0.8341, -5.1673], [10.2322, 2.2796, -4.216], [9.2084, 0.8156, -2.0498], [12.4791, 2.5883, -7.4829], [7.2388, 0.8668, -11.5581], [10.2357, 2.5672, -10.645], [9.4331, 0.8581, -8.3943], [12.211, 5.9586, -1.1697], [7.0472, 4.2823, -5.2164], [10.0468, 5.9642, -4.2889], [9.2603, 4.2726, -2.026], [12.4452, 5.9511, -7.4642], [6.7713, 4.2846, 1.1172], [9.7208, 5.9951, 2.1018], [9.4722, 4.2457, -8.3277], [12.2206, 9.3957, -1.1159], [7.04, 7.7291, -5.2221], [10.0134, 9.4344, -4.3584], [9.2712, 7.6851, -2.1004], [11.9447, 9.3979, 5.2177], [6.7807, 7.7217, 1.1711], [9.7315, 9.4079, 2.0275], [8.9452, 7.716, 4.2903], [5.8672, 6.024, -1.1263], [13.3818, 4.2435, -5.1385], [16.2852, 5.9472, -4.3069], [2.8135, 4.072, -2.0973], [6.1218, 6.0189, -7.4678], [13.11, 4.3446, 1.2079], [16.0971, 6.0153, 2.0332], [3.1486, 4.2811, -8.4053], [5.882, 9.3355, -1.2065], [13.3636, 7.6614, -5.2185], [16.3365, 9.399, -4.281], [15.5562, 7.6649, -2.0308], [5.6103, 9.4366, 5.14], [13.1248, 7.6566, 1.1276], [16.1785, 9.6083, 2.0986], [15.368, 7.7331, 4.3091], [1.9232, 2.607, -0.0678], [4.6128, 0.8629, -6.2183], [5.2409, 0.84, -3.1671], [2.2177, 2.5942, -6.4013], [4.3381, 0.9001, 0.0173], [14.2358, 2.5501, -9.484], [5.5301, 0.828, -9.5349], [8.2953, 2.5571, -0.1246], [10.9849, 0.8131, -6.2753], [7.6672, 2.5801, -3.1759], [12.7846, 1.7101, -3.171], [8.57, 2.5201, -6.3602], [10.6903, 0.8255, 0.0584], [7.8715, 2.5924, -9.4958], [11.8269, 0.8697, -9.5458], [8.2677, 6.0209, -0.1103], [10.9479, 4.2402, -6.1747], [7.675, 5.974, -3.1564], [11.5807, 4.2139, -3.1815], [8.5518, 5.9944, -6.4453], [10.6479, 4.3735, 0.2065], [7.3722, 5.9544, 3.2207], [11.8386, 4.2663, -9.5044], [8.344, 9.3066, -0.2052], [10.9336, 7.6859, -6.2409], [7.6468, 9.4139, -3.1819], [11.6198, 7.7256, -3.2193], [8.5376, 9.4397, -6.5114], [10.7242, 7.6595, 0.1119], [7.4112, 9.4664, 3.183], [11.3169, 7.7064, 3.1578], [14.6408, 5.9584, -0.1451], [4.6381, 4.2633, -6.2427], [13.9678, 5.8752, -3.1331], [5.3002, 4.3277, -3.1938], [14.8784, 5.9783, -6.4964], [4.3653, 4.264, 0.0677], [13.7284, 6.0383, 3.2173], [5.5068, 4.3149, -9.5424], [14.6267, 9.4165, -0.0665], [17.2682, 7.702, -6.189], [13.9784, 9.3653, -3.1439], [5.2635, 7.642, -3.2161], [14.8471, 9.4169, -6.4438], [17.0123, 7.7219, 0.1475], [13.6918, 9.3525, 3.1951], [5.0241, 7.805, 3.1346]]}}}, "across (001)": {"note": "In r²SCAN the lowest routes run no nearer than 44° to this direction, and count by their component. To go straight that way takes a higher hop.", "the hops in one period of r²SCAN's route, each in some orientation and sense": [3, 2, 3, 1], "limiting hop": {"r²SCAN": 3, "PBEsol": 3, "RPBE": 3}, "energies and rates": "the same as across (100)", "log10 of the defect's own diffusion coefficient at 300 °C, in cm²/s": {"r²SCAN": -12.7, "PBEsol": -12.7, "RPBE": -10.6}}}, "for reference, copper's vacancy, calculated alike": {"migration barrier, eV": {"r²SCAN": 0.81, "PBEsol": 0.82, "RPBE": 0.69}, "activation energy, with its formation, eV": {"r²SCAN": 1.96, "PBEsol": 2.07, "RPBE": 1.68}}, "doubts": ["Some of these results are doubtful; see the notes after them."], "notes_on_the_results": {"doubts": ["The potential's search left paths untried or unsettled that might be lower across (100) and across (001)."]}, "run_times": ["r²SCAN relaxation of the crystal, and its stresses in each functional, in our DFT code (8 atoms): 270 s on 16 vCPUs (AMD EPYC).", "r²SCAN relaxation in our DFT code (96 atoms): 34 s on 16 vCPUs (Intel Xeon).", "r²SCAN single point, with a search for lower electronic states, in our DFT code, 5 runs (95 to 96 atoms): 18 to 29 s each on one H100.", "PBEsol single point, with a search for lower electronic states, in our DFT code, 5 runs (95 to 96 atoms): 12 to 14 s each on one H100.", "RPBE single point, with a search for lower electronic states, in our DFT code, 6 runs (95 to 96 atoms): 13 to 17 s each on one H100.", "r²SCAN vibrations in our DFT code, 2 runs (96 atoms): 24 s each on one H100.", "search for forms and paths on a learned potential (95 atoms): 3,262 s on 16 vCPUs (Intel Xeon).", "r²SCAN single points on proposed structures in our DFT code, 9 runs (95 atoms): 14 to 38 s each on one H100.", "r²SCAN relaxation in our DFT code, 2 runs (95 atoms): 9 to 10 s each on one H100.", "r²SCAN climbing-image elastic band in our DFT code, 3 runs (95 atoms): 21 to 28 s each on one H100.", "r²SCAN single point, with a search for lower electronic states, in our DFT code (95 atoms): 791 s on 16 vCPUs (Intel Xeon).", "PBEsol single point, with a search for lower electronic states, in our DFT code (95 atoms): 253 s on 16 vCPUs (Intel Xeon).", "r²SCAN vibrations, for some of the atoms, in our DFT code, 11 runs (95 atoms): 78 to 106 s each on one H100."]}